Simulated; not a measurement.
{"formula": "LiI·2H2O", "space_group": "P-1", "property": "band gap", "method": {"name": "HSE06, without phonons or spin–orbit coupling, but for the values that name the coupling", "program": "dft", "known_error": "In our tests on crystals other than halides to which it gave 4 to 6 eV, HSE06 missed 14 measured band gaps by 0.4 eV on average, nearly always too narrow, and 28 edges of absorption by as much, either way."}, "notes": ["The change that spin–orbit coupling makes to the gap is from HSE06 made self-consistent with it."], "values": {"band_gap_eV": 4.99, "gap_type": "direct", "valence_top_at": "Γ", "conduction_bottom_at": "Γ", "least_direct_gap_eV": 4.99, "band_gap_with_spin_orbit_eV": 4.73, "least_direct_gap_with_spin_orbit_eV": 4.73}, "structure": {"cell": {"a": 5.315, "b": 6.759, "c": 6.868, "alpha": 62.84, "beta": 81.92, "gamma": 67.61}, "sites": [["Li", "2i", 0.2023, 0.1001, 0.0137], ["O", "2i", 0.1114, 0.9799, 0.8099], ["O", "2i", 0.4914, 0.2052, 0.8055], ["H", "2i", 0.0758, 0.1056, 0.6601], ["H", "2i", 0.2717, 0.8529, 0.7978], ["H", "2i", 0.444, 0.2408, 0.6576], ["H", "2i", 0.525, 0.3451, 0.7875], ["I", "2i", 0.2424, 0.3672, 0.2777]], "relaxed_in": "r²SCAN+rVV10", "starting_structure": "a guess, made by putting other elements into another crystal's structure, and relaxing or resizing it with learned potentials"}, "ground_state": {"method": "r²SCAN+rVV10", "program": "dft", "energy_above_hull_meV_per_atom": 0, "band_gap_eV": 4.38, "band_gap_with_spin_orbit_eV": 4.15, "magnetic_order": "none"}, "run_times": {"this_property": ["HSE06 single point with band energies (16 atoms, 36 k-points, bands at 7 k-points): 27 s on 16 vCPUs (Intel Xeon).", "HSE06 single point (16 atoms, 24 k-points): 5 s on 16 vCPUs (AMD EPYC).", "HSE06+SOC single point (16 atoms, 24 k-points): 59 s on 16 vCPUs (Intel Xeon).", "Together these used 24 vCPU-minutes."]}}